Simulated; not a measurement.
{"series": "Metals in hydrogenated amorphous carbon (a-C:H) with 36% H", "what_changes": "the metal", "about": "These values are gathered from the members' own records, and the series may have further members that aren't given here. A pair of members is compared in the methods that have both. The methods disagree on it if two put it in opposite orders, each by more than any stated margin, and it's otherwise too close to tell if one is within that margin. Signs are counted likewise. A percentage is null where the mean size is within the margin. Agreement between methods doesn't show that they're right.", "quantities": [{"quantity": "the energy of solution from its own crystal, at the stablest charge with the Fermi level at mid-gap, in eV", "methods_and_checks": ["Plane-wave PAW DFT, at Γ, as means over one to four periodic amorphous cells. The cells were quenched by a learned potential, or built by bond switching with an assumed chemistry and annealed by one, and then relaxed by DFT. r²SCAN found the structures. The other methods are single points at its lowest sites and its one or two highest tops, and may themselves prefer others. DD-PBE0 is PBE0 with 1/ε∞ of exact exchange. The guest is one added atom, and a charge is the whole cell's. No energy of solution was checked against a measurement. Mid-gap is at another absolute energy in each film. A missed site leaves an energy too high, most often for a metal that reacts with the film."], "members": [{"member": "Li", "note": "Its charge is 0. r²SCAN's cells give -0.21 and -0.10. No lower charge than the stablest was tried. Some have doubts on their site or state."}, {"member": "Na", "note": "Its charge is +1. r²SCAN's cells give 0.10 and 0.07.", "PBEsol": 0.14}, {"member": "Mg", "note": "No lower charge than the stablest was tried. Some have doubts on their site or state.", "PBEsol": 0.95}, {"member": "Al", "note": "No lower charge than the stablest was tried. Some have doubts on their site or state.", "PBEsol": 1.12}, {"member": "K", "note": "Its charge is +1. r²SCAN's cells give -0.26 and -0.55. Some have doubts on their site or state.", "r²SCAN": -0.4, "PBEsol": -0.26}, {"member": "Ca", "note": "Its charge is 0. r²SCAN's cells give -0.02 and 0.27. No lower charge than the stablest was tried. Some have doubts on their site or state.", "PBEsol": 0.14}, {"member": "Sc", "note": "No lower charge than the stablest was tried. Some have doubts on their site or state."}, {"member": "Ti", "note": "Its charge is 0. r²SCAN's cells give 0.69 and -0.42. No lower charge than the stablest was tried.", "r²SCAN": 0.14, "PBEsol": 0.13}, {"member": "V", "note": "Its charge is 0. r²SCAN's cells give 1.39 and 0.19. No lower charge than the stablest was tried. Some have doubts on their site or state.", "r²SCAN": 0.79, "PBEsol": 1.4}, {"member": "Cr", "note": "No lower charge than the stablest was tried. Some have doubts on their site or state.", "PBEsol": 1.67}, {"member": "Mn", "note": "No lower charge than the stablest was tried. Some have doubts on their site or state.", "r²SCAN": 0.82, "PBEsol": 1.43}, {"member": "Fe", "r²SCAN": 1.63, "PBEsol": 1.63}, {"member": "Co", "note": "Its charge is 0. r²SCAN's cells give 1.54 and 1.15. Some have doubts on their site or state.", "r²SCAN": 1.35, "PBEsol": 1.28}, {"member": "Ni", "note": "Its charge is 0. r²SCAN's cells give 1.04 and 0.93.", "r²SCAN": 0.99}, {"member": "Cu", "note": "Some have doubts on their site or state.", "r²SCAN": 1.7}, {"member": "Zn", "note": "No lower charge than the stablest was tried. Some have doubts on their site or state.", "PBEsol": 1.66}, {"member": "Ga", "note": "No lower charge than the stablest was tried. Some have doubts on their site or state.", "PBEsol": 1.94}, {"member": "Ge", "note": "No lower charge than the stablest was tried. Some have doubts on their site or state.", "PBEsol": 1.71}, {"member": "Rb", "note": "Its charge is +1. r²SCAN's cells give -0.31 and -0.76. Some have doubts on their site or state.", "r²SCAN": -0.53, "PBEsol": -0.36}, {"member": "Sr", "note": "Its charge is 0. r²SCAN's cells give 0.70 and -0.04. No lower charge than the stablest was tried. Some have doubts on their site or state."}, {"member": "Y", "note": "Its charge is +1. r²SCAN's cells give 0.44 and -0.95. The search found the cell lower at mid-gap at charge 0, which has no value. Some have doubts on their site or state."}, {"member": "Zr", "note": "Its charge is 0. r²SCAN's cells give 0.99 and 0.08. No lower charge than the stablest was tried. Some have doubts on their site or state.", "r²SCAN": 0.53, "PBEsol": 0.64}, {"member": "Nb", "note": "Its charge is 0. r²SCAN's cells give 2.08 and 0.57. No lower charge than the stablest was tried.", "r²SCAN": 1.32, "PBEsol": 1.57}, {"member": "Mo", "note": "Its charge is 0. r²SCAN's cells give 2.32 and 1.50. No lower charge than the stablest was tried. Some have doubts on their site or state.", "r²SCAN": 1.91, "PBEsol": 2.01}, {"member": "Ru", "note": "Some have doubts on their site or state.", "PBEsol": 2.63}, {"member": "Rh", "note": "Some have doubts on their site or state.", "PBEsol": 1.67}, {"member": "Pd", "note": "Its charge is 0. r²SCAN's cells give 0.80 and 0.93.", "r²SCAN": 0.87, "PBEsol": 0.79}, {"member": "Ag", "note": "Some have doubts on their site or state.", "r²SCAN": 2.1, "PBEsol": 2.26}, {"member": "Cd", "note": "No lower charge than the stablest was tried. Some have doubts on their site or state.", "r²SCAN": 1.15}, {"member": "In", "note": "The search found the cell lower at mid-gap at charge 0, which has no value."}, {"member": "Sn", "note": "Its charge is 0. r²SCAN's cells give 1.90 and 1.10. No lower charge than the stablest was tried.", "PBEsol": 1.26}, {"member": "Sb", "note": "Some have doubts on their site or state.", "r²SCAN": 2.08, "PBEsol": 2.12}, {"member": "Cs", "note": "Its charge is +1. r²SCAN's cells give -0.28 and -0.93. Some have doubts on their site or state.", "r²SCAN": -0.6, "PBEsol": -0.48}, {"member": "Ba", "note": "Its charge is +1 in r²SCAN; 0 in r²SCAN+rVV10 and PBEsol. r²SCAN's cells give 0.07 and -0.30. No lower charge than the stablest was tried. Some have doubts on their site or state.", "PBEsol": -0.01}, {"member": "La", "note": "Its charge is +1. r²SCAN's cells give 0.71 and -0.87. Some have doubts on their site or state.", "PBEsol": 0.05}, {"member": "Hf", "note": "Its charge is 0. r²SCAN's cells give 0.85 and 0.38. No lower charge than the stablest was tried. Some have doubts on their site or state.", "r²SCAN": 0.62, "PBEsol": 0.91}, {"member": "Ta", "note": "Its charge is 0. r²SCAN's cells give 2.47 and 0.97. No lower charge than the stablest was tried.", "r²SCAN": 1.72, "PBEsol": 1.99}, {"member": "W", "note": "Its charge is 0. r²SCAN's cells give 3.67 and 2.27. No lower charge than the stablest was tried. Some have doubts on their site or state.", "r²SCAN": 2.97, "PBEsol": 2.98}, {"member": "Re", "note": "Its charge is 0. r²SCAN's cells give 3.04 and 2.21. No lower charge than the stablest was tried.", "PBEsol": 2.74}, {"member": "Os", "note": "Its charge is 0. r²SCAN's cells give 2.80 and 2.88.", "r²SCAN": 2.84, "PBEsol": 2.75}, {"member": "Ir", "note": "Its charge is 0. r²SCAN's cells give 1.66 and 2.28. Some have doubts on their site or state.", "r²SCAN": 1.97, "PBEsol": 2.09}, {"member": "Pt", "r²SCAN": 1.22, "PBEsol": 1.18}, {"member": "Au", "note": "Some have doubts on their site or state.", "PBEsol": 2.41}, {"member": "Tl", "note": "The search found the cell lower at mid-gap at charge 0, which has no value.", "r²SCAN": 1.44, "PBEsol": 1.51}, {"member": "Pb", "note": "Its charge is 0. r²SCAN's cells give 2.03 and 1.89. No lower charge than the stablest was tried. Some have doubts on their site or state.", "r²SCAN": 1.96, "PBEsol": 1.92}, {"member": "Bi", "note": "Its charge is 0. r²SCAN's cells give 2.32 and 2.26. Some have doubts on their site or state.", "PBEsol": 2.24}]}, {"quantity": "the energy of solution from the free atom, at the stablest charge with the Fermi level at mid-gap, in eV", "methods_and_checks": ["Plane-wave PAW DFT, at Γ, as means over one to four periodic amorphous cells. The cells were quenched by a learned potential, or built by bond switching with an assumed chemistry and annealed by one, and then relaxed by DFT. r²SCAN found the structures. The other methods are single points at its lowest sites and its one or two highest tops, and may themselves prefer others. DD-PBE0 is PBE0 with 1/ε∞ of exact exchange. The guest is one added atom, and a charge is the whole cell's. No energy of solution was checked against a measurement. Mid-gap is at another absolute energy in each film. A missed site leaves an energy too high, most often for a metal that reacts with the film."]}]}